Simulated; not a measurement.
{"material": "Pnma LaInO₃(001) on Pnnm RuSb₂(010)", "family": "junctions of semiconductors and insulators", "design": {"substrate": "RuSb2", "film": "LaInO3", "fit": 1}, "method": "One abrupt interface between two stoichiometric slabs in vacuum, at 0 K, with the film strained to the substrate. Indices are on the axes of each space group's standard setting. Each crystal was relaxed beforehand in r²SCAN+rVV10 in VASP. The learned potential PET-MAD ranked its faces and endings, and with D3 chose the arrangement, and but for magnetic metals and some other magnets set the film's thinning and inner displacements and each slab's far face, which DFT holds as they are. r²SCAN+rVV10 in our DFT code (PAW, 480 eV, dipole correction) relaxed up to 6 Å on each side of the interface, and the same atoms of each slab alone, for up to three pairs of endings. The values are those of the pair with the highest work of separation less the cost of its two cuts, which is the potential's less what the bare slabs gain in DFT. Band edges are those of the unstrained bulk crystals in HSE06, plus any spin–orbit shift from r²SCAN in VASP, lined up by the atoms' potentials in each slab's middle, and followed to the interface along any field there.", "check_against_measurements": {"summary": "The valence offsets were compared with published measurements on 103 pairs, whatever face was measured, and the conduction offsets on 40, many of them derived from measured gaps. They were 0.91 and 0.93 eV off (root mean square). Half of the valence offsets were within 0.38 eV, but 19 missed by over 1 eV, and the worst by 3.9 eV. Sorted afterwards, those with a face that is said to be made neutral by a partly filled plane, or with a warning of a field, did no better than predicting no change, and those with a gap of over 6 eV were about 1.2 eV off. The work and the dipole are unchecked. About a fifth of the library was added after this comparison: most of its magnets, ordered alloys and semimetals, every crystal of over 24 atoms, and those with Pr, Nd or a noble gas.", "properties": {"valence offset": {"bar": "missed, with a mean error in a change of 0.92 eV, against a bar of 0.35 and 1.76 for predicting no change", "least_change_taken_as_resolved": "0.95 eV"}, "conduction offset": {"bar": "missed, with a mean error in a change of 0.70 eV, against a bar of 0.35 and 1.42 for predicting no change", "least_change_taken_as_resolved": "0.95 eV"}}}, "warnings": ["Nothing tests how far the two crystals would react in time, or whether this interface could be grown. Other faces, endings or oxygen contents can give very different values."], "substrate": {"formula": "RuSb2", "space_group": "Pnnm", "lattice_lengths_A": [5.96, 6.696, 3.201], "face": "(010)", "cells_in_the_ending": 1, "outer_planes_before_relaxing": "Sb, Ru at 0.9 Å, Sb at 1.9 Å", "on_the_relaxed_bare_face": "each element's outermost atom lies at a depth of 0.0 Å for Sb and 1.2 Å for Ru", "hse06_gap_eV": 0.52, "r2scan_rvv10_gap_without_spin_orbit_coupling_eV": 0.17, "spin_orbit_coupling_included": true, "bare_ionisation_energy_eV": 5.35, "bare_electron_affinity_eV": 4.83}, "film": {"formula": "LaInO3", "space_group": "Pnma", "lattice_lengths_A": [5.941, 8.227, 5.723], "face": "(001)", "cells_in_the_ending": 1, "outer_planes_before_relaxing": "O₂, O at 0.5 Å, La₂In₂ at 1.1 Å, O at 1.8 Å", "on_the_relaxed_bare_face": "each element's outermost atom lies at a depth of 0.0 Å for O, 0.5 Å for La and 0.9 Å for In", "note": "The lattice lengths are the unstrained crystal's, and the bare levels the strained film's.", "hse06_gap_eV": 4.35, "r2scan_rvv10_gap_without_spin_orbit_coupling_eV": 3.51, "spin_orbit_coupling_included": true, "bare_ionisation_energy_eV": 6.49, "bare_electron_affinity_eV": 2.14}, "fit": "2 cells of LaInO₃(001) on 5 of RuSb₂(010), with [100] along [100], in 95.4 Å² and 245 atoms; the film is strained by +0.3% and −2.7% in the plane and +1.1% along its normal", "values": {"valence_offset_eV": -1.89, "conduction_offset_eV": 1.93, "work_of_separation_J_per_m2": 1.06, "shortest_distance_across_A": 2.04, "interface_dipole_eV": -0.75, "alignment": "straddling (type I), with the lower conduction edge in RuSb₂ and the higher valence edge in RuSb₂"}, "standard_errors": {}, "definitions": {"valence_offset_eV": "The film's valence edge less the substrate's.", "conduction_offset_eV": "The film's conduction edge less the substrate's.", "work_of_separation_J_per_m2": "The energy to part the interface into two relaxed slabs, with the film still strained.", "shortest_distance_across_A": "The shortest distance between an atom of the substrate and one of the film.", "interface_dipole_eV": "How far joining raises the film's levels against the substrate's, from where a common vacuum level puts them."}, "search": ["the learned potential PET-MAD, with D3's dispersion, relaxed 32 placings, and has a work of separation of 1.17 J/m² for this one", "RuSb₂ ends, before relaxing and in one cell of its face, in Sb, Ru at 0.9 Å, Sb at 1.9 Å", "LaInO₃ ends, before relaxing and in one cell of its face, in O₂, O at 0.5 Å, La₂In₂ at 1.1 Å, O at 1.8 Å"], "other_endings": [], "bonding": "shortest distance across 2.04 Å (O–Sb, the film's atom first); contacts within 1.17 times their covalent radii and 0.7 Å of both atoms' shortest: O–Sb 1.0 per nm² at 2.04 Å, O–Ru 2.1 per nm² at 2.38 Å, In–Sb 4.2 per nm² at 2.89–2.95 Å, La–Sb 2.1 per nm² at 3.42 Å, La–Ru 1.0 per nm² at 3.65 Å", "structure": {"cell_A": [[0.0, 5.96, 0.0], [-16.006, 0.0, 0.0], [0.0, 0.0, 56.0]], "symbols": "Sb Ru Sb Sb Ru Sb Sb Ru Sb Sb Ru Sb Sb Ru Sb Sb Ru Sb Sb Ru Sb Sb Ru Sb Sb Ru Sb Sb Ru Sb Sb Ru Sb Sb Ru Sb Sb Ru Sb Sb Ru Sb Sb Ru Sb Sb Ru Sb Sb Ru Sb Sb Ru Sb Sb Ru Sb Sb Ru Sb Sb Ru Sb Sb Ru Sb Sb Ru Sb Sb Ru Sb Sb Ru Sb Sb Ru Sb Sb Ru Sb Sb Ru Sb Sb Ru Sb Sb Ru Sb Sb Ru Sb Sb Ru Sb Sb Ru Sb Sb Ru Sb Sb Ru Sb O O O La In In La O O O O O O La In In La O O O O O O La In In La O O O O O O La In In La O O O O O O La In In La O O O O O O La In In La O O O O O O La In In La O O O O O O La In In La O O O O O O La In In La O O O O O O La In In La O O O O O O La In In La O O O O O O La In In La O O O O O O La In In La O O O O O O La In In La O O O", "substrate_atoms": 105, "positions_from_the_learned_potential_A": [[-11.21, 4.1, 6.68], [-12.8, 5.88, 7.82], [-11.2, 1.88, 8.6], [-12.81, 4.86, 10.12], [-11.21, 2.97, 11.04], [-12.8, 1.08, 11.99], [-11.2, 4.06, 13.44], [-12.8, 0.0, 14.39], [-11.2, 1.9, 15.34], [-12.8, 4.87, 16.79], [-11.2, 2.98, 17.74], [-12.8, 1.08, 18.69], [-11.2, 4.06, 20.14], [-12.8, 0.0, 21.09], [-11.2, 1.9, 22.03], [-12.8, 4.87, 23.49], [-11.21, 2.99, 24.41], [-12.8, 1.11, 25.26], [-11.25, 4.17, 26.74], [-12.8, 0.13, 27.56], [-11.3, 2.05, 28.55], [-8.0, 4.1, 6.68], [-9.6, 5.88, 7.82], [-8.0, 1.88, 8.6], [-9.61, 4.86, 10.12], [-8.01, 2.97, 11.04], [-9.6, 1.08, 11.99], [-8.0, 4.06, 13.44], [-9.6, 0.0, 14.39], [-8.0, 1.9, 15.34], [-9.6, 4.87, 16.79], [-8.0, 2.98, 17.74], [-9.6, 1.08, 18.69], [-8.0, 4.06, 20.14], [-9.6, 0.0, 21.09], [-8.0, 1.9, 22.03], [-9.6, 4.87, 23.49], [-8.03, 2.98, 24.44], [-9.62, 1.08, 25.38], [-8.14, 4.12, 26.8], [-9.78, 0.08, 27.79], [-8.15, 1.99, 28.6], [-4.8, 4.1, 6.68], [-6.4, 5.88, 7.82], [-4.8, 1.88, 8.6], [-6.4, 4.86, 10.12], [-4.8, 2.97, 11.04], [-6.4, 1.08, 11.99], [-4.8, 4.06, 13.44], [-6.4, 0.0, 14.39], [-4.8, 1.9, 15.34], [-6.4, 4.87, 16.79], [-4.8, 2.98, 17.74], [-6.4, 1.08, 18.69], [-4.8, 4.06, 20.14], [-6.4, 0.0, 21.09], [-4.8, 1.9, 22.03], [-6.4, 4.87, 23.49], [-4.8, 2.98, 24.54], [-6.46, 1.06, 25.4], [-4.8, 4.28, 26.95], [-6.72, 0.01, 27.82], [-4.8, 1.64, 28.3], [-1.6, 4.1, 6.68], [-3.2, 5.88, 7.82], [-1.6, 1.88, 8.6], [-3.2, 4.86, 10.12], [-1.6, 2.97, 11.04], [-3.2, 1.08, 11.99], [-1.6, 4.06, 13.44], [-3.2, 0.0, 14.39], [-1.6, 1.9, 15.34], [-3.2, 4.87, 16.79], [-1.6, 2.98, 17.74], [-3.2, 1.08, 18.69], [-1.6, 4.06, 20.14], [-3.2, 0.0, 21.09], [-1.6, 1.9, 22.03], [-3.2, 4.87, 23.49], [-1.58, 2.98, 24.44], [-3.14, 1.06, 25.4], [-1.47, 4.12, 26.8], [-2.88, 0.01, 27.82], [-1.46, 1.99, 28.6], [-14.41, 4.1, 6.68], [-16.0, 5.88, 7.82], [-14.4, 1.88, 8.6], [-0.0, 4.86, 10.12], [-14.41, 2.97, 11.04], [0.0, 1.08, 11.99], [-14.41, 4.06, 13.44], [0.0, 0.0, 14.39], [-14.41, 1.9, 15.34], [0.0, 4.87, 16.79], [-14.41, 2.98, 17.74], [0.0, 1.08, 18.69], [-14.41, 4.06, 20.14], [0.0, 0.0, 21.09], [-14.41, 1.9, 22.03], [0.0, 4.87, 23.49], [-14.41, 2.99, 24.41], [-15.98, 1.08, 25.38], [-14.36, 4.17, 26.74], [-15.83, 0.08, 27.79], [-14.31, 2.05, 28.55], [-2.96, 3.51, 49.32], [-6.63, 3.52, 49.31], [-0.8, 1.63, 49.04], [-4.79, 4.6, 48.51], [-6.83, 1.6, 48.42], [-2.76, 1.6, 48.43], [-0.8, 4.18, 48.57], [-4.8, 1.12, 48.17], [-2.36, 5.68, 47.35], [-15.24, 5.68, 47.34], [-2.43, 2.6, 46.56], [-15.17, 2.6, 46.56], [-4.8, 4.15, 46.23], [-0.8, 1.13, 45.67], [-6.81, 4.47, 45.58], [-2.79, 4.47, 45.57], [-4.8, 1.8, 45.48], [-0.8, 4.74, 44.89], [-3.29, 0.28, 44.42], [-6.3, 0.28, 44.42], [-3.27, 3.26, 43.81], [-6.33, 3.27, 43.8], [-0.79, 1.74, 43.35], [-4.8, 4.78, 42.76], [-6.8, 1.46, 42.67], [-2.8, 1.47, 42.68], [-0.79, 4.11, 42.6], [-4.8, 1.19, 42.0], [-2.32, 5.63, 41.54], [-15.27, 5.62, 41.55], [-2.33, 2.65, 40.92], [-15.26, 2.64, 40.91], [-4.8, 4.18, 40.46], [-0.79, 1.13, 39.86], [-6.8, 4.45, 39.78], [-2.8, 4.45, 39.78], [-4.8, 1.8, 39.7], [-0.79, 4.71, 39.1], [-3.26, 0.28, 38.65], [-6.33, 0.29, 38.65], [-3.27, 3.26, 38.03], [-6.33, 3.27, 38.02], [-0.79, 1.74, 37.56], [-4.8, 4.78, 36.97], [-6.8, 1.46, 36.89], [-2.8, 1.47, 36.89], [-0.79, 4.11, 36.81], [-4.8, 1.19, 36.21], [-2.32, 5.63, 35.75], [-15.27, 5.62, 35.76], [-2.38, 2.69, 35.14], [-15.31, 2.72, 35.18], [-4.8, 4.2, 34.66], [-0.8, 1.13, 34.15], [-6.77, 4.46, 33.94], [-2.83, 4.47, 33.95], [-4.8, 1.84, 33.95], [-0.82, 4.7, 33.29], [-3.21, 0.39, 32.97], [-6.38, 0.39, 32.97], [-3.25, 3.31, 32.13], [-6.34, 3.31, 32.13], [-0.8, 1.77, 31.79], [-4.79, 4.35, 30.59], [-6.81, 1.36, 31.18], [-2.78, 1.36, 31.18], [-0.85, 4.21, 31.03], [-4.8, 1.77, 30.37], [-2.74, 5.46, 30.03], [-15.24, 5.47, 30.01], [-10.97, 3.51, 49.32], [-14.63, 3.52, 49.31], [-8.8, 1.63, 49.04], [-12.8, 4.6, 48.51], [-14.84, 1.6, 48.42], [-10.77, 1.6, 48.43], [-8.8, 4.18, 48.57], [-12.8, 1.12, 48.17], [-10.37, 5.68, 47.35], [-7.24, 5.68, 47.34], [-10.43, 2.6, 46.56], [-7.17, 2.6, 46.56], [-12.8, 4.15, 46.23], [-8.8, 1.13, 45.67], [-14.81, 4.47, 45.58], [-10.79, 4.47, 45.57], [-12.8, 1.8, 45.48], [-8.8, 4.74, 44.89], [-11.3, 0.28, 44.42], [-14.3, 0.28, 44.42], [-11.27, 3.26, 43.81], [-14.34, 3.27, 43.8], [-8.79, 1.74, 43.35], [-12.81, 4.78, 42.76], [-14.8, 1.46, 42.67], [-10.8, 1.47, 42.68], [-8.79, 4.11, 42.6], [-12.8, 1.19, 42.0], [-10.33, 5.63, 41.54], [-7.26, 5.62, 41.55], [-10.33, 2.65, 40.92], [-7.26, 2.64, 40.91], [-12.8, 4.18, 40.46], [-8.79, 1.13, 39.86], [-14.8, 4.45, 39.78], [-10.8, 4.45, 39.78], [-12.8, 1.8, 39.7], [-8.79, 4.71, 39.1], [-11.27, 0.28, 38.65], [-14.33, 0.29, 38.65], [-11.27, 3.26, 38.03], [-14.34, 3.27, 38.02], [-8.79, 1.74, 37.56], [-12.81, 4.78, 36.97], [-14.8, 1.46, 36.89], [-10.8, 1.47, 36.89], [-8.79, 4.11, 36.81], [-12.8, 1.19, 36.21], [-10.33, 5.63, 35.75], [-7.26, 5.62, 35.76], [-10.29, 2.72, 35.18], [-7.22, 2.69, 35.14], [-12.8, 4.16, 34.64], [-8.79, 1.13, 34.15], [-14.79, 4.45, 33.95], [-10.81, 4.45, 33.95], [-12.8, 1.79, 33.88], [-8.77, 4.7, 33.29], [-10.96, 0.49, 33.19], [-14.63, 0.49, 33.2], [-11.26, 3.36, 32.1], [-14.34, 3.36, 32.1], [-8.8, 1.78, 31.79], [-12.8, 4.49, 30.62], [-14.82, 1.3, 31.26], [-10.77, 1.3, 31.25], [-8.75, 4.21, 31.03], [-12.8, 0.72, 31.22], [-10.36, 5.47, 30.0], [-6.85, 5.46, 30.04]], "relaxed_positions_A": [[-11.21, 4.1, 6.68], [-12.8, 5.88, 7.82], [-11.2, 1.88, 8.6], [-12.81, 4.86, 10.12], [-11.21, 2.97, 11.04], [-12.8, 1.08, 11.99], [-11.2, 4.06, 13.44], [-12.8, 0.0, 14.39], [-11.2, 1.9, 15.34], [-12.8, 4.87, 16.79], [-11.2, 2.98, 17.74], [-12.8, 1.08, 18.69], [-11.2, 4.06, 20.14], [-12.8, 0.0, 21.09], [-11.2, 1.9, 22.03], [-12.8, 4.87, 23.49], [-11.21, 3.0, 24.41], [-12.8, 1.13, 25.29], [-11.23, 4.2, 26.75], [-12.8, 0.17, 27.6], [-11.25, 2.08, 28.57], [-8.0, 4.1, 6.68], [-9.6, 5.88, 7.82], [-8.0, 1.88, 8.6], [-9.61, 4.86, 10.12], [-8.01, 2.97, 11.04], [-9.6, 1.08, 11.99], [-8.0, 4.06, 13.44], [-9.6, 0.0, 14.39], [-8.0, 1.9, 15.34], [-9.6, 4.87, 16.79], [-8.0, 2.98, 17.74], [-9.6, 1.08, 18.69], [-8.0, 4.06, 20.14], [-9.6, 0.0, 21.09], [-8.0, 1.9, 22.03], [-9.6, 4.87, 23.49], [-8.03, 2.99, 24.43], [-9.62, 1.1, 25.39], [-8.09, 4.12, 26.79], [-9.78, 0.13, 27.75], [-8.08, 2.01, 28.61], [-4.8, 4.1, 6.68], [-6.4, 5.88, 7.82], [-4.8, 1.88, 8.6], [-6.4, 4.86, 10.12], [-4.8, 2.97, 11.04], [-6.4, 1.08, 11.99], [-4.8, 4.06, 13.44], [-6.4, 0.0, 14.39], [-4.8, 1.9, 15.34], [-6.4, 4.87, 16.79], [-4.8, 2.98, 17.74], [-6.4, 1.08, 18.69], [-4.8, 4.06, 20.14], [-6.4, 0.0, 21.09], [-4.8, 1.9, 22.03], [-6.4, 4.87, 23.49], [-4.8, 2.97, 24.51], [-6.46, 1.07, 25.42], [-4.8, 4.23, 27.0], [-6.73, 0.03, 27.79], [-4.8, 1.65, 28.36], [-1.6, 4.1, 6.68], [-3.2, 5.88, 7.82], [-1.6, 1.88, 8.6], [-3.2, 4.86, 10.12], [-1.6, 2.97, 11.04], [-3.2, 1.08, 11.99], [-1.6, 4.06, 13.44], [-3.2, 0.0, 14.39], [-1.6, 1.9, 15.34], [-3.2, 4.87, 16.79], [-1.6, 2.98, 17.74], [-3.2, 1.08, 18.69], [-1.6, 4.06, 20.14], [-3.2, 0.0, 21.09], [-1.6, 1.9, 22.03], [-3.2, 4.87, 23.49], [-1.58, 2.99, 24.43], [-3.15, 1.07, 25.42], [-1.52, 4.12, 26.79], [-2.87, 0.03, 27.79], [-1.53, 2.01, 28.6], [-14.41, 4.1, 6.68], [-16.0, 5.88, 7.82], [-14.4, 1.88, 8.6], [-0.0, 4.86, 10.12], [-14.41, 2.97, 11.04], [0.0, 1.08, 11.99], [-14.41, 4.06, 13.44], [0.0, 0.0, 14.39], [-14.41, 1.9, 15.34], [0.0, 4.87, 16.79], [-14.41, 2.98, 17.74], [0.0, 1.08, 18.69], [-14.41, 4.06, 20.14], [0.0, 0.0, 21.09], [-14.41, 1.9, 22.03], [0.0, 4.87, 23.49], [-14.4, 3.0, 24.41], [-15.99, 1.1, 25.39], [-14.38, 4.2, 26.75], [-15.83, 0.13, 27.75], [-14.36, 2.08, 28.57], [-2.97, 3.48, 49.41], [-6.63, 3.48, 49.4], [-0.8, 1.6, 49.13], [-4.8, 4.57, 48.6], [-6.83, 1.57, 48.51], [-2.77, 1.56, 48.52], [-0.8, 4.14, 48.66], [-4.8, 1.08, 48.25], [-2.36, 5.64, 47.44], [-15.25, 5.65, 47.43], [-2.43, 2.56, 46.65], [-15.18, 2.56, 46.65], [-4.8, 4.12, 46.32], [-0.8, 1.09, 45.76], [-6.81, 4.43, 45.67], [-2.79, 4.43, 45.66], [-4.8, 1.76, 45.57], [-0.8, 4.7, 44.98], [-3.3, 0.24, 44.51], [-6.3, 0.24, 44.51], [-3.27, 3.22, 43.9], [-6.34, 3.24, 43.89], [-0.79, 1.7, 43.44], [-4.81, 4.74, 42.85], [-6.8, 1.43, 42.76], [-2.8, 1.43, 42.76], [-0.79, 4.08, 42.69], [-4.8, 1.16, 42.09], [-2.33, 5.59, 41.63], [-15.27, 5.58, 41.64], [-2.33, 2.61, 41.0], [-15.27, 2.6, 41.0], [-4.8, 4.14, 40.55], [-0.79, 1.09, 39.95], [-6.8, 4.41, 39.87], [-2.8, 4.41, 39.87], [-4.8, 1.76, 39.79], [-0.79, 4.68, 39.19], [-3.27, 0.24, 38.74], [-6.33, 0.25, 38.74], [-3.27, 3.22, 38.12], [-6.34, 3.24, 38.11], [-0.79, 1.7, 37.65], [-4.81, 4.74, 37.06], [-6.8, 1.43, 36.98], [-2.8, 1.43, 36.98], [-0.79, 4.08, 36.9], [-4.8, 1.16, 36.3], [-2.33, 5.59, 35.84], [-15.27, 5.58, 35.85], [-2.37, 2.62, 35.22], [-15.3, 2.67, 35.25], [-4.8, 4.14, 34.74], [-0.78, 1.11, 34.23], [-6.79, 4.4, 34.07], [-2.81, 4.4, 34.07], [-4.8, 1.74, 34.02], [-0.82, 4.68, 33.39], [-3.33, 0.2, 32.89], [-6.27, 0.21, 32.89], [-3.26, 3.18, 32.31], [-6.34, 3.18, 32.31], [-0.79, 1.75, 31.87], [-4.8, 4.59, 31.13], [-6.84, 1.36, 31.21], [-2.76, 1.36, 31.21], [-0.85, 4.23, 31.12], [-4.8, 1.79, 30.4], [-2.74, 5.42, 30.1], [-15.24, 5.43, 30.08], [-10.97, 3.48, 49.41], [-14.64, 3.48, 49.4], [-8.8, 1.6, 49.13], [-12.8, 4.57, 48.6], [-14.84, 1.57, 48.51], [-10.77, 1.56, 48.52], [-8.8, 4.14, 48.66], [-12.8, 1.08, 48.25], [-10.37, 5.64, 47.44], [-7.24, 5.65, 47.43], [-10.43, 2.56, 46.65], [-7.17, 2.56, 46.65], [-12.8, 4.12, 46.32], [-8.8, 1.09, 45.76], [-14.82, 4.43, 45.67], [-10.79, 4.43, 45.66], [-12.8, 1.76, 45.57], [-8.8, 4.7, 44.98], [-11.3, 0.24, 44.51], [-14.3, 0.24, 44.51], [-11.27, 3.22, 43.9], [-14.34, 3.24, 43.89], [-8.8, 1.7, 43.44], [-12.81, 4.74, 42.85], [-14.8, 1.43, 42.76], [-10.8, 1.43, 42.76], [-8.79, 4.08, 42.69], [-12.81, 1.16, 42.09], [-10.33, 5.59, 41.63], [-7.27, 5.58, 41.64], [-10.33, 2.61, 41.0], [-7.26, 2.6, 41.0], [-12.81, 4.14, 40.55], [-8.79, 1.09, 39.95], [-14.8, 4.41, 39.87], [-10.8, 4.41, 39.87], [-12.81, 1.76, 39.79], [-8.8, 4.68, 39.19], [-11.27, 0.24, 38.74], [-14.34, 0.25, 38.74], [-11.27, 3.22, 38.12], [-14.34, 3.24, 38.11], [-8.8, 1.7, 37.65], [-12.81, 4.74, 37.06], [-14.8, 1.43, 36.98], [-10.8, 1.43, 36.98], [-8.79, 4.08, 36.9], [-12.81, 1.16, 36.3], [-10.33, 5.59, 35.84], [-7.27, 5.58, 35.85], [-10.3, 2.67, 35.25], [-7.23, 2.61, 35.22], [-12.8, 4.12, 34.73], [-8.82, 1.11, 34.23], [-14.79, 4.41, 34.05], [-10.81, 4.42, 34.06], [-12.8, 1.75, 33.98], [-8.78, 4.68, 33.39], [-11.01, 0.41, 33.23], [-14.59, 0.41, 33.24], [-11.27, 3.28, 32.23], [-14.33, 3.28, 32.23], [-8.81, 1.75, 31.87], [-12.8, 4.41, 30.82], [-14.82, 1.26, 31.31], [-10.78, 1.26, 31.31], [-8.75, 4.23, 31.12], [-12.8, 0.7, 31.13], [-10.37, 5.43, 30.08], [-6.86, 5.42, 30.1]], "largest_force_eV_per_A": 0.028}, "run_times": ["structure search with the learned potential PET-MAD and D3 (245 atoms): 539 s on 16 vCPUs (AMD EPYC).", "r²SCAN+rVV10 potentials and edges of a bulk crystal in our DFT code, 2 runs (6 to 20 atoms): 5 to 13 s each on 16 vCPUs (AMD EPYC).", "HSE06 band edges of a bulk crystal in our DFT code (6 atoms): 38 s on 16 vCPUs (Intel Xeon).", "HSE06 band edges of a bulk crystal in our DFT code (20 atoms): 16 s on 60 vCPUs (AMD EPYC).", "r²SCAN+rVV10 relaxation of a slab in our DFT code, 3 runs (105 to 245 atoms): 209 to 4,318 s each on 16 vCPUs (Intel Xeon).", "r²SCAN+rVV10 single point of a slab in our DFT code, 3 runs (105 to 245 atoms): 153 to 825 s each on 16 vCPUs (Intel Xeon)."]}